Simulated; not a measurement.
{"formula": "Na5TlS4", "space_group": "P2_1/m", "property": "effective masses", "method": {"name": "r²SCAN without spin–orbit coupling or phonons, as the bare bands' conductivity masses, averaged over each edge's carriers at 300 K", "program": "The DFT code and BoltzTraP2 26.3.1", "known_error": "In our tests against HSE06 with spin–orbit coupling, r²SCAN's mean masses were 8% off for the electrons of 12 semiconductors and 13% off for the holes of nine, which were mostly too light."}, "notes": ["A carrier's mass is the harmonic mean over directions.", "The distance to the next band is the least at one k-point, among the states within 0.1 eV of the edge.", "The remaining notes are on the crystal's structure and ground state.", "The gap in r²SCAN is typically 20 to 30% too narrow, by our tests."], "values": {"electron_mass_mₑ": 0.4, "electron_masses_by_direction_mₑ": {"along b": 0.34, "at 14° from a": 0.41, "at 14° from the normal to the ab plane": 0.48}, "electron_density_of_states_mass_mₑ": 0.38, "effective_density_of_conduction_states_at_300_K_per_cm3": 6e+18, "conduction_bottom_at": "Γ", "distance_to_the_next_conduction_band_eV": 0.7, "hole_mass_mₑ": 1.0, "hole_masses_by_direction_mₑ": {"at 2° from the normal to the bc plane": 0.46, "at 2° from c": 2.8, "along b": 2.8}, "hole_density_of_states_mass_mₑ": 1.4, "effective_density_of_valence_states_at_300_K_per_cm3": 4.4e+19, "valence_top_at": "Γ", "distance_to_the_next_valence_band_eV": 0.17}, "structure": {"cell": {"a": 6.789, "b": 8.854, "c": 7.83, "beta": 90.79}, "sites": [["Na", "2a", 0, 0, 0], ["Na", "2e", 0.0166, 0.25, 0.4751], ["Na", "2e", 0.3323, 0.25, 0.8368], ["Na", "4f", 0.3444, 0.5155, 0.3344], ["Tl", "2e", 0.6372, 0.25, 0.1726], ["S", "2e", 0.2593, 0.25, 0.1757], ["S", "2e", 0.7642, 0.25, 0.8684], ["S", "4f", 0.2319, 0.5149, 0.6702]], "relaxed_in": "r²SCAN", "starting_structure": "a guess, made by putting other elements into another crystal's structure, and relaxing or resizing it with learned potentials"}, "ground_state": {"method": "r²SCAN", "program": "dft", "energy_above_hull_meV_per_atom": 0, "magnetic_order": "none"}, "run_times": {"this_property": ["r²SCAN single point with band energies, 6 runs (20 atoms, 24 k-points): from 6 s (bands at 40 k-points) to 43 s (bands at 320 k-points) on 16 vCPUs, summing to 2.2 min.", "BoltzTraP2, band interpolation and Boltzmann transport (20 atoms, 6 bands, 505 irreducible k-points): 15 s on 4 vCPUs (AMD EPYC).", "Together these used 37 vCPU-minutes."]}}